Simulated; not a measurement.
{"formula": "Ba3P2O", "space_group": "Pbam", "property": "effective masses", "method": {"name": "r²SCAN+rVV10 without spin–orbit coupling or phonons, as the bare bands' conductivity masses, averaged over each edge's carriers at 300 K", "program": "The DFT code and BoltzTraP2 26.3.1", "known_error": "In our tests against HSE06 with spin–orbit coupling, r²SCAN's mean masses were 8% off for the electrons of 12 semiconductors and 13% off for the holes of nine, which were mostly too light."}, "notes": ["A carrier's mass is the harmonic mean over directions.", "The distance to the next band is the least at one k-point, among the states within 0.1 eV of the edge."], "caution": "The crystal's structure or ground state is in some doubt; see the notes after the results.", "values": {"electron_mass_mₑ": 1.1, "electron_masses_by_direction_mₑ": {"along c": 0.61, "along b": 1.5, "along a": 3.0}, "electron_density_of_states_mass_mₑ": 1.7, "effective_density_of_conduction_states_at_300_K_per_cm3": 5.5e+19, "conduction_bottom_at": "Γ", "distance_to_the_next_conduction_band_eV": 0.03, "hole_mass_mₑ": 0.66, "hole_masses_by_direction_mₑ": {"along b": 0.47, "along a": 0.47, "along c": 4.0}, "hole_density_of_states_mass_mₑ": 1.2, "effective_density_of_valence_states_at_300_K_per_cm3": 3.1e+19, "valence_top_at": "Γ", "distance_to_the_next_valence_band_eV": 0.17}, "structure": {"cell": {"a": 11.266, "b": 11.322, "c": 5}, "sites": [["Ba", "4g", 0.016, 0.1792, 0], ["Ba", "4g", 0.179, 0.505, 0], ["Ba", "4h", 0.2308, 0.756, 0.5], ["P", "4h", 0.0157, 0.4023, 0.5], ["P", "4h", 0.0985, 1.0133, 0.5], ["O", "4g", 0.2461, 0.2287, 0]], "relaxed_in": "r²SCAN+rVV10", "starting_structure": "a guess, made by putting other elements into another crystal's structure, and relaxing or resizing it with learned potentials"}, "ground_state": {"method": "r²SCAN+rVV10", "program": "dft", "energy_above_hull_meV_per_atom": 0, "magnetic_order": "none"}, "notes_on_the_results": {"notes": ["The remaining notes are on the crystal's structure and ground state.", "At its size, the gap in r²SCAN+rVV10 is typically 20 to 40% too narrow, by our tests, and can be under half the real one."]}, "run_times": {"this_property": ["r²SCAN+rVV10 single point with band energies, 7 runs (24 atoms, 32 k-points): from 11 s (bands at 2 k-points) to 54 s (bands at 320 k-points) on 16 vCPUs (AMD EPYC), summing to 4.5 min.", "BoltzTraP2, band interpolation and Boltzmann transport (24 atoms, 6 bands, 527 irreducible k-points): 7 s on 4 vCPUs (Intel Xeon).", "Together these used 73 vCPU-minutes."]}}